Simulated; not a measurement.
{"material": "Fd-3m HfW₂(110) on F-43m AlSb(110)", "family": "metals on semiconductors and insulators", "design": {"substrate": "AlSb", "film": "HfW2", "fit": 1}, "method": "One abrupt interface between two stoichiometric slabs in vacuum, at 0 K, with the film strained to the substrate. Indices are on the axes of each space group's standard setting. Each crystal was relaxed beforehand in r²SCAN+rVV10 in VASP. The learned potential PET-MAD ranked its faces and endings, and with D3 chose the arrangement, and but for magnetic metals and some other magnets set the film's thinning and inner displacements and each slab's far face, which DFT holds as they are. r²SCAN+rVV10 in our DFT code (PAW, 480 eV, dipole correction) relaxed up to 6 Å on each side of the interface, and the same atoms of each slab alone, for up to three pairs of endings. The values are those of the pair with the highest work of separation less the cost of its two cuts, which is the potential's less what the bare slabs gain in DFT. Band edges are those of the unstrained bulk crystals in HSE06, plus any spin–orbit shift from r²SCAN in VASP, lined up by the atoms' potentials in each slab's middle, and followed to the interface along any field there.", "check_against_measurements": {"summary": "The barriers were compared with published measurements on 249 pairs, whatever face was measured and with a pair's two barriers related by its measured gap, and were 0.45 eV off for electrons and 0.53 for holes (root mean square), with the largest misses on wide gaps. Their differences between two substrates under one metal beat predicting none, though for electrons only narrowly without the gaps of over 5 eV, but those between two metals on one substrate didn't: they were 0.44 eV off against 0.38, though 70% of those measured at 0.2 eV or more had the right sign. The works were compared with those of 62 pairs, mostly from liquid drops on ceramics or glass and then raised by 28% (the median by which the solid metals' calculated surface energies exceed their liquids' measured surface tensions), and were 0.76 J/m² too high on average, most of all on nitrides, SiC and diamond, and their differences were worse than predicting none (1.04 against 0.54 J/m²). The dipole is unchecked. Where two metals' barriers were calculated to differ by 0.65 eV or more, the measured difference was typically a third of that, so a ranking of metals is the calculation's, and may not hold in real contacts. The 25 electron barriers that were calculated at 0.6 eV or less, with 1.5 eV or more for holes, were 0.5 eV too low on average. About a fifth of the library was added after this comparison: most of its magnets, ordered alloys and semimetals, every crystal of over 24 atoms, and those with Pr, Nd or a noble gas. Eleven electron barriers with those metals, seven of them Cr's, were then 0.77 eV off, or 0.43 without Cr on BN, which was 2.2 eV too low. Three more were stopped unfinished.", "properties": {"electron barrier": {"bar": "missed, with an error in a change of substrate of 0.63 eV, against a bar of 0.40 and 1.31 for predicting no change", "least_change_taken_as_resolved": "0.65 eV"}, "hole barrier": {"bar": "missed, with an error in a change of substrate of 0.80 eV, against a bar of 0.40 and 1.71 for predicting no change", "least_change_taken_as_resolved": "0.8 eV"}}, "failed": {"a barrier's change between two metals on one substrate": "an error of 0.44 eV, against a bar of 0.40 and 0.38 for predicting no change", "work of separation": "an error in a change of 1.04 J/m², against a bar of 0.45 and 0.54 for predicting no change"}}, "known_limit": "Against measurements of liquid metals on crystals with a gap, this method's works of separation did worse than predicting no change. They are those of ideal, clean faces, and can be many times the measured ones, above all on diamond, SiC and nitrides. Our DFT code often warns that a k-mesh, which is shifted off Γ, lacks the crystal's symmetry. For 107 bulk crystals with that warning, the HSE06 gaps were within 0.1 eV of VASP's. Its effect on the slabs is untested.", "warnings": ["Nothing tests how far the two crystals would react in time, or whether this interface could be grown. Other faces, endings or oxygen contents can give very different values."], "caution": "Some of these results are doubtful; see the notes after them.", "substrate": {"formula": "AlSb", "space_group": "F-43m", "lattice_lengths_A": [6.165, 6.165, 6.165], "face": "(110)", "cells_in_the_ending": 1, "outer_planes_before_relaxing": "AlSb, AlSb at 2.2 Å", "on_the_relaxed_bare_face": "each element's outermost atom lies at a depth of 0.0 Å for Sb and 0.8 Å for Al", "hse06_gap_eV": 1.55, "r2scan_rvv10_gap_without_spin_orbit_coupling_eV": 1.45, "spin_orbit_coupling_included": true, "bare_ionisation_energy_eV": 5.07, "bare_electron_affinity_eV": 3.51}, "film": {"formula": "HfW2", "space_group": "Fd-3m", "lattice_lengths_A": [7.558, 7.558, 7.558], "face": "(110)", "cells_in_the_ending": 1, "outer_planes_before_relaxing": "W, Hf₂W₂ at 1.3 Å, W₂ at 2.7 Å (the cut goes through a plane of W₂, and leaves it partly filled, with W)", "on_the_relaxed_bare_face": "each element's outermost atom lies at a depth of 0.0 Å for W and 1.2 Å for Hf", "note": "The lattice lengths are the unstrained crystal's, and the bare levels the strained film's.", "bare_work_function_eV": 4.15}, "fit": "2 cells of HfW₂(110) on 3 of AlSb(110), with [001] along [1-1-2], in 80.6 Å² and 126 atoms; the film is strained by −0.1% and −0.1% in the plane and +0.1% along its normal", "values": {"electron_barrier_eV": 0.69, "hole_barrier_eV": 0.87, "work_of_separation_J_per_m2": 2.98, "shortest_distance_across_A": 2.65, "interface_dipole_eV": -0.05}, "standard_errors": {"work_of_separation_J_per_m2": 0.04, "electron_barrier_eV": 0.12, "hole_barrier_eV": 0.12, "interface_dipole_eV": 0.09}, "definitions": {"electron_barrier_eV": "The substrate's conduction edge less the Fermi level.", "hole_barrier_eV": "The Fermi level less the substrate's valence edge.", "work_of_separation_J_per_m2": "The energy to part the interface into two relaxed slabs, with the film still strained.", "shortest_distance_across_A": "The shortest distance between an atom of the substrate and one of the film.", "interface_dipole_eV": "How far joining raises the film's levels against the substrate's, from where a common vacuum level puts them.", "standard_errors": "Rough allowances for tied endings, a field in a slab, charge in r²SCAN's bands or a semimetal's gap on the k-mesh. They aren't statistical, and leave out the method's own error."}, "search": ["the learned potential PET-MAD, with D3's dispersion, relaxed 32 placings of 3 pairs of endings, and has a work of separation of 2.90 J/m² for this one", "AlSb ends, before relaxing and in one cell of its face, in AlSb, AlSb at 2.2 Å", "HfW₂ ends, before relaxing and in one cell of its face, in W, Hf₂W₂ at 1.3 Å, W₂ at 2.7 Å (the cut goes through a plane of W₂, and leaves it partly filled, with W)"], "other_endings": ["in the same DFT with HfW₂ ending in Hf₂W₂, W₂ at 1.3 Å, Hf₂W₂ at 2.7 Å, which ranks 0.07 J/m² behind: electron barrier 0.93 eV, hole barrier 0.62 eV, dipole −0.23 eV and work of separation 2.91 J/m², with a bare work function of 4.22 eV for HfW₂ and W–Al nearest across (its joined cell's furthest atom, of Al, moved 1.95 Å; less sure, for a rearranged joined cell and the start of a reaction or of mixing)", "in the same DFT with HfW₂ ending in W₂, Hf₂W₂ at 1.3 Å, W₂ at 2.7 Å, which ranks 0.12 J/m² behind: electron barrier 0.81 eV, hole barrier 0.74 eV, dipole −0.60 eV and work of separation 2.88 J/m², with a bare work function of 3.72 eV for HfW₂ and W–Al nearest across (its joined cell's furthest atom, of Al, moved 2.64 Å; less sure, for a rearranged joined cell)", "another pair of endings ties with the first, in this ranking or in the potential's alone, so its values could have come first"], "bonding": "shortest distance across 2.65 Å (W–Al, the film's atom first); contacts within 1.17 times their covalent radii and 0.7 Å of both atoms' shortest: W–Al 9.9 per nm² at 2.65–2.89 Å, Hf–Al 7.4 per nm² at 2.76–3.16 Å, W–Sb 12.4 per nm² at 2.79–3.36 Å, Hf–Sb 5.0 per nm² at 2.85–3.08 Å", "structure": {"cell_A": [[4.359, 6.165, 0.0], [-8.719, 6.165, 0.0], [0.0, 0.0, 50.4]], "symbols": "Al Sb Al Sb Al Sb Al Sb Al Sb Al Sb Al Sb Al Sb Al Sb Al Sb Al Sb Al Sb Al Sb Al Sb Al Sb Al Sb Al Sb Al Sb Al Sb Al Sb Al Sb Al Sb Al Sb Al Sb Al Sb Al Sb Al Sb Al Sb Al Sb Al Sb Al Sb Al Sb Al Sb W Hf Hf W W W W Hf Hf W W W W Hf Hf W W W W Hf Hf W W W W Hf Hf W W W W Hf Hf W W W W Hf Hf W W W W Hf Hf W W W W Hf Hf W W W W Hf Hf W W W", "substrate_atoms": 66, "positions_from_the_learned_potential_A": [[-4.37, 6.65, 8.06], [-2.18, 7.9, 7.25], [-2.18, 9.22, 9.57], [-4.36, 10.77, 9.71], [-4.36, 6.19, 11.87], [-2.18, 7.74, 11.83], [-2.18, 9.25, 14.03], [-4.36, 10.79, 14.03], [-4.36, 6.17, 16.21], [-2.18, 7.71, 16.21], [-2.18, 9.25, 18.39], [-4.36, 10.79, 18.39], [-4.36, 6.17, 20.57], [-2.18, 7.71, 20.57], [-2.18, 9.25, 22.75], [-4.36, 10.79, 22.75], [-4.39, 6.09, 24.99], [-2.19, 7.59, 24.84], [-2.18, 9.16, 26.93], [-4.37, 10.68, 27.01], [-4.68, 5.07, 29.97], [-2.62, 7.63, 29.09], [-0.01, 0.49, 8.06], [-6.54, 7.9, 7.25], [-6.54, 9.22, 9.57], [0.0, 4.61, 9.71], [-0.0, 0.02, 11.87], [-6.54, 7.74, 11.83], [-6.54, 9.25, 14.03], [0.0, 4.62, 14.03], [0.0, 0.0, 16.21], [-6.54, 7.71, 16.21], [-6.54, 9.25, 18.39], [0.0, 4.62, 18.39], [-8.72, 6.17, 20.57], [-6.54, 7.71, 20.57], [2.18, 3.08, 22.75], [0.0, 4.62, 22.75], [4.34, 6.18, 24.89], [-6.56, 7.66, 24.87], [2.08, 3.12, 26.94], [-0.06, 4.93, 27.27], [4.28, 6.2, 29.1], [-6.39, 7.58, 29.07], [-0.01, 6.65, 8.06], [-2.18, 1.73, 7.25], [-2.18, 3.06, 9.57], [-4.36, 4.61, 9.71], [-0.0, 6.19, 11.87], [-2.18, 1.57, 11.83], [-2.18, 3.08, 14.03], [-4.36, 4.62, 14.03], [0.0, 6.17, 16.21], [-2.18, 1.54, 16.21], [-2.18, 3.08, 18.39], [-4.36, 4.62, 18.39], [0.0, 6.17, 20.57], [-2.18, 1.54, 20.57], [-2.18, 3.08, 22.75], [-4.36, 4.62, 22.75], [0.07, 6.2, 24.9], [-2.14, 1.6, 24.93], [-2.17, 3.27, 26.99], [-4.45, 4.6, 27.25], [1.6, 4.53, 29.36], [-2.03, 1.81, 29.16], [-0.19, 6.78, 43.15], [-2.98, 2.83, 41.96], [2.46, 5.9, 41.97], [-0.21, 4.4, 42.08], [-2.42, 5.96, 42.08], [-0.21, 2.12, 40.86], [-0.21, 6.75, 40.69], [1.4, 4.4, 39.42], [-1.85, 4.43, 39.44], [-0.21, 9.08, 39.4], [1.99, 7.52, 39.4], [-0.21, 6.74, 38.06], [-0.21, 2.12, 38.06], [-2.94, 2.89, 36.73], [2.51, 5.97, 36.73], [-0.22, 4.43, 36.73], [-2.4, 5.97, 36.73], [-0.21, 2.12, 35.39], [-0.22, 6.73, 35.39], [1.41, 4.42, 34.04], [-1.85, 4.44, 34.05], [-0.22, 9.07, 34.08], [1.97, 7.51, 34.06], [-0.2, 6.75, 32.7], [-0.21, 2.12, 32.7], [-3.01, 2.93, 31.56], [2.53, 5.96, 31.52], [-0.25, 4.37, 31.36], [-2.4, 5.94, 31.36], [-0.11, 6.71, 30.09], [-4.55, 9.86, 43.15], [-7.34, 5.92, 41.96], [-1.9, 8.98, 41.97], [-4.57, 7.49, 42.08], [1.94, 2.88, 42.08], [-4.57, 5.2, 40.86], [-4.57, 9.83, 40.69], [-2.96, 7.48, 39.42], [-6.21, 7.51, 39.44], [4.15, 6.0, 39.4], [-2.37, 10.61, 39.4], [-4.57, 9.83, 38.06], [-4.57, 5.2, 38.06], [-7.3, 5.97, 36.73], [-1.85, 9.05, 36.73], [-4.58, 7.51, 36.73], [1.96, 2.89, 36.73], [-4.57, 5.21, 35.38], [-4.58, 9.81, 35.38], [-2.94, 7.5, 34.03], [-6.2, 7.52, 34.03], [4.15, 5.97, 34.05], [-2.38, 10.6, 34.06], [-4.55, 9.82, 32.68], [-4.57, 5.23, 32.65], [-7.27, 5.93, 31.48], [-1.83, 9.05, 31.52], [-4.56, 7.5, 31.27], [1.9, 2.89, 31.45], [-4.52, 9.9, 30.06]], "relaxed_positions_A": [[-4.37, 6.65, 8.06], [-2.18, 7.9, 7.25], [-2.18, 9.22, 9.57], [-4.36, 10.77, 9.71], [-4.36, 6.19, 11.87], [-2.18, 7.74, 11.83], [-2.18, 9.25, 14.03], [-4.36, 10.79, 14.03], [-4.36, 6.17, 16.21], [-2.18, 7.71, 16.21], [-2.18, 9.25, 18.39], [-4.36, 10.79, 18.39], [-4.36, 6.17, 20.57], [-2.18, 7.71, 20.57], [-2.18, 9.25, 22.75], [-4.36, 10.79, 22.75], [-4.4, 6.1, 25.01], [-2.19, 7.6, 24.84], [-2.2, 9.19, 26.92], [-4.38, 10.71, 27.03], [-4.63, 4.97, 30.02], [-2.61, 7.69, 29.11], [-0.01, 0.49, 8.06], [-6.54, 7.9, 7.25], [-6.54, 9.22, 9.57], [0.0, 4.61, 9.71], [-0.0, 0.02, 11.87], [-6.54, 7.74, 11.83], [-6.54, 9.25, 14.03], [0.0, 4.62, 14.03], [0.0, 0.0, 16.21], [-6.54, 7.71, 16.21], [-6.54, 9.25, 18.39], [0.0, 4.62, 18.39], [-8.72, 6.17, 20.57], [-6.54, 7.71, 20.57], [2.18, 3.08, 22.75], [0.0, 4.62, 22.75], [4.35, 6.19, 24.91], [-6.55, 7.68, 24.88], [2.08, 3.14, 26.97], [-0.1, 4.9, 27.29], [4.28, 6.2, 29.18], [-6.42, 7.57, 29.08], [-0.01, 6.65, 8.06], [-2.18, 1.73, 7.25], [-2.18, 3.06, 9.57], [-4.36, 4.61, 9.71], [-0.0, 6.19, 11.87], [-2.18, 1.57, 11.83], [-2.18, 3.08, 14.03], [-4.36, 4.62, 14.03], [0.0, 6.17, 16.21], [-2.18, 1.54, 16.21], [-2.18, 3.08, 18.39], [-4.36, 4.62, 18.39], [0.0, 6.17, 20.57], [-2.18, 1.54, 20.57], [-2.18, 3.08, 22.75], [-4.36, 4.62, 22.75], [0.07, 6.18, 24.93], [-2.15, 1.59, 24.93], [-2.21, 3.23, 27.03], [-4.46, 4.63, 27.27], [1.55, 4.54, 29.42], [-2.12, 1.68, 29.15], [-0.16, 6.79, 43.18], [-2.95, 2.84, 41.99], [2.49, 5.91, 42.0], [-0.18, 4.41, 42.11], [-2.39, 5.97, 42.11], [-0.18, 2.13, 40.89], [-0.18, 6.75, 40.72], [1.43, 4.4, 39.45], [-1.82, 4.44, 39.47], [-0.18, 9.09, 39.43], [2.02, 7.53, 39.43], [-0.19, 6.75, 38.08], [-0.19, 2.13, 38.09], [-2.91, 2.89, 36.76], [2.53, 5.98, 36.76], [-0.19, 4.43, 36.76], [-2.37, 5.98, 36.76], [-0.19, 2.12, 35.44], [-0.2, 6.74, 35.42], [1.43, 4.42, 34.08], [-1.83, 4.44, 34.09], [-0.2, 9.05, 34.1], [1.99, 7.51, 34.09], [-0.19, 6.73, 32.7], [-0.2, 2.1, 32.72], [-2.98, 2.92, 31.58], [2.54, 5.96, 31.57], [-0.24, 4.38, 31.43], [-2.4, 5.92, 31.35], [-0.17, 6.76, 30.08], [-4.52, 9.87, 43.18], [-7.31, 5.92, 41.99], [-1.87, 8.99, 42.0], [-4.54, 7.49, 42.11], [1.97, 2.89, 42.11], [-4.54, 5.21, 40.89], [-4.54, 9.84, 40.72], [-2.93, 7.49, 39.45], [-6.18, 7.52, 39.47], [4.18, 6.0, 39.43], [-2.34, 10.61, 39.43], [-4.55, 9.83, 38.08], [-4.55, 5.21, 38.09], [-7.27, 5.98, 36.76], [-1.82, 9.06, 36.76], [-4.55, 7.52, 36.76], [1.99, 2.89, 36.76], [-4.55, 5.22, 35.42], [-4.55, 9.82, 35.41], [-2.92, 7.5, 34.05], [-6.18, 7.52, 34.07], [4.17, 5.97, 34.09], [-2.37, 10.59, 34.1], [-4.55, 9.82, 32.68], [-4.55, 5.22, 32.7], [-7.23, 5.92, 31.54], [-1.81, 9.04, 31.56], [-4.57, 7.48, 31.28], [1.91, 2.88, 31.46], [-4.54, 9.86, 30.06]], "largest_force_eV_per_A": 0.038}, "notes_on_the_results": {"warnings": ["The joined cell has rearranged, moving an atom of Al in AlSb by 2.3 Å, and another search could end elsewhere.", "The crystals have begun to react or mix, and the values include that. These atoms have lost at least half of their shortest bonds to their own crystal, and are bonded to the other: 1 Sb of AlSb (from Al to W)."]}, "run_times": ["structure search with the learned potential PET-MAD and D3 (126 atoms): 181 s on 16 vCPUs (AMD EPYC).", "r²SCAN+rVV10 potentials and edges of a bulk crystal in our DFT code (2 atoms): 8 s on 16 vCPUs (AMD EPYC).", "HSE06 band edges of a bulk crystal in our DFT code (2 atoms): 15 s on 16 vCPUs (AMD EPYC).", "r²SCAN+rVV10 relaxation of a slab in our DFT code, 7 runs (60 to 126 atoms): 39 to 986 s each on 16 vCPUs (AMD EPYC, Intel Xeon).", "r²SCAN+rVV10 single point of a slab in our DFT code, 7 runs (60 to 126 atoms): 65 to 538 s each on 16 vCPUs (AMD EPYC, Intel Xeon)."]}